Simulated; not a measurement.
{"formula": "Hf3Rh4Ge2Si2", "space_group": "Immm", "property": "plasma frequency and Fermi velocity", "method": {"name": "r²SCAN", "program": "The DFT code and BoltzTraP2 26.3.1", "known_error": "In our tests on 28 metals, its plasma frequencies missed the measured ones by 13% in the median and were mostly too high, most of all in the magnets Fe and FeSn, at 1.7 and 2.6 times the measured."}, "notes": ["BoltzTraP2 interpolated the bands from 560 irreducible k-points. The sums over the Fermi surface are at 300 K, without spin–orbit coupling. The plasma frequency is Drude's, unscreened. All electrons are taken to have one mean free path λ, which isn't calculated. Correlations that make electrons heavier are left out."], "values": {"plasma_frequency_eV": 3.22, "rms_fermi_velocity_1e5_m_per_s": 3.71, "resistivity_times_mean_free_path_1e-16_ohm_m2": 20.5, "lowest_plasma_frequency_eV": 2.38, "highest_plasma_frequency_eV": 4.24, "resistivity_times_mean_free_path_along_best_axis_1e-16_ohm_m2": 13.2, "resistivity_times_mean_free_path_along_worst_axis_1e-16_ohm_m2": 28.4}, "structure": {"cell": {"a": 3.816, "b": 6.871, "c": 13.207}, "sites": [["Hf", "2a", 0, 0, 0], ["Hf", "4j", 0.5, 0, 0.3742], ["Rh", "8l", 0, 0.2975, 0.3238], ["Ge", "4h", 0, 0.196, 0.5], ["Si", "4i", 0, 0, 0.2167]], "relaxed_in": "r²SCAN", "starting_structure": "a guess, made by putting other elements into another crystal's structure, and relaxing or resizing it with learned potentials"}, "ground_state": {"method": "r²SCAN", "program": "dft", "energy_above_hull_meV_per_atom": 4, "magnetic_order": "none"}, "notes_on_the_results": {"notes": ["The plasma frequency is 4.24 eV along a, 2.72 along c and 2.38 along b, with a root mean square of 3.22. On their own k-mesh, these sums have 0.45 states per eV and atom at the Fermi level.", "The resistivity times λ is 13.2 × 10⁻¹⁶ Ω m² along a, 27.9 along c and 28.4 along b, with a harmonic mean of 20.5."]}, "run_times": {"this_property": ["r²SCAN single point with band energies, 5 runs (11 atoms, 240 k-points): from 9 s (bands at 77 k-points) to 23 s (bands at 320 k-points) on 16 vCPUs (AMD EPYC), summing to 89 s.", "BoltzTraP2, band interpolation and Boltzmann transport, 3 runs (11 atoms, 5 bands): from 3 s (77 irreducible k-points) to 4 s (560 irreducible k-points) on 4 vCPUs (Intel Xeon), summing to 11 s.", "Together these used 24 vCPU-minutes."]}}